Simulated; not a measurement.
{"formula": "FrNpTe2", "space_group": "P6_3/mmc", "property": "orbital make-up of the electronic states", "method": {"name": "r²SCAN+rVV10, with Löwdin's projections of the states", "program": "our DFT code", "known_error": "In our tests on 61 crystals, our DFT code and VASP agreed within 0.05 eV on a centre and 1 point on a share nine times in ten, but another choice of orbitals often changes a share by 10 to 60% of itself, and typically moves a centre by 0.1 eV, or by 0.3 for an early metal's d and 0.7 for a metal's p."}, "notes": ["Our DFT code projects the states on free atoms' orbitals, made orthogonal by Löwdin's method, and our own script averages over energy, so counts and shares are approximate.", "A shell's centre is the mean energy of the middle 80% of its filled states, over all its element's atoms, and its marks are the means around their 10% and 90% points. Its count includes its share of the bonds, so a formally empty shell has one too.", "Energies are from the valence-band top, and states are counted down to −12 eV, or −17 for Np 6d, Te 5s and Te 5p. A shell may have gaps between its marks, so its centre is a mean and needn't be a level. Weight in a distant band can pull a mark far out, and the centre too.", "In reality the 5f states of Np are much changed by spin–orbit coupling and by correlation, which are left out, so their figures are only a rough guide.", "The shares of the highest filled and the lowest empty state are means over any states that are degenerate with them. Those within 0.3 eV can differ, since a flatter band nearby can outweigh that state.", "The rest of the states lies in shells that aren't named, such as most elements' outer s, or in no orbital, as between the atoms. Most metals' empty p shells aren't projected on, so their neighbours' counts and shares take in part of that weight.", "The d shell of Np is wide enough to take in part of the neighbours' states, so its weight in the filled states can be too high.", "These states are calculated without spin–orbit coupling, which would split Te 5p.", "The remaining notes are on the crystal's structure and ground state.", "Nearly all the compounds of Fr from which the hull is built are copies of like elements' compounds, so a missing competing phase is likelier than usual.", "A partly filled 5f shell has several states in r²SCAN, and a calculation can end in one that is up to 0.1 eV per atom above the lowest, with another gap and another ranking of the magnetic orders.", "The ground state's moments on neptunium are the spins alone, without the orbital moments that spin–orbit coupling brings. The real moments on neptunium, and their order, may be quite different, or they may vanish.", "With moments on an open 5f shell, the gap in r²SCAN+rVV10 was typically one to two thirds of HSE06's in our tests, both without spin–orbit coupling, which may narrow them.", "With spin–orbit coupling a gap in r²SCAN+rVV10 is usually too narrow, so it needn't be nearer the real one than the gap without.", "r²SCAN+rVV10 can choose the wrong magnetic order, or give one to a crystal that really has none."], "caution": "The crystal's structure or ground state is in some doubt; see the notes after the results.", "structure": {"cell": {"a": 4.627, "c": 18.071}, "sites": [["Fr", "2c", "1/3", "2/3", 0.25], ["Np", "2a", 0, 0, 0], ["Te", "4f", "1/3", "2/3", 0.5959]], "relaxed_in": "r²SCAN+rVV10", "starting_structure": "a guess, made by putting other elements into another crystal's structure, with its cell estimated from like compounds, by learned potentials and a fit to DFT's volumes"}, "values": {"filled_shells": {"Np 6d": {"electrons_per_atom": 1.9, "centre_eV": null, "lower_mark_eV": null, "upper_mark_eV": -1.7}, "Np 5f": {"electrons_per_atom": 4.2, "centre_eV": -0.84, "lower_mark_eV": -1.7, "upper_mark_eV": -0.5}, "Te 5s": {"electrons_per_atom": 1.7, "centre_eV": -10.8, "lower_mark_eV": -11.1, "upper_mark_eV": -9.9}, "Te 5p": {"electrons_per_atom": 4.7, "centre_eV": -2.3, "lower_mark_eV": -3.4, "upper_mark_eV": -1.4}}, "shares_within_0.3_eV_of_the_valence_band_top_percent": {"Np 5f": 65, "Te 5p": 29, "Np 6d": 3, "the rest": 2}, "shares_within_0.3_eV_of_the_conduction_band_bottom_percent": {"Np 6d": 60, "Np 5f": 15, "Te 5p": 6, "the rest": 18}, "shares_of_the_highest_filled_state_percent": {"Np 5f": 58, "Te 5p": 41, "the rest": 2}, "shares_of_the_lowest_empty_state_percent": {"Np 6d": 72, "Te 5p": 5, "the rest": 22}, "other_spins_edge_below_the_valence_band_top_eV": 1.13, "other_spins_edge_above_the_conduction_band_bottom_eV": 0.42, "top_and_bottom_have_opposite_spins": false}, "ground_state": {"method": "r²SCAN+rVV10", "program": "our DFT code", "energy_above_hull_meV_per_atom": 0, "magnetic_order": "ferromagnetic", "kind_of_order_is_decided_in_this_method": false}, "notes_on_the_results": {"notes": ["Part of Np 6d lies far down, among the s bands, which pull its lower mark down to −10.6 eV, and can pull its centre too, which comes out at −3.35 eV, so neither is given as a value.", "The remaining notes are on the crystal's structure and ground state.", "The magnetic order is undecided, since an order that lay near or below parallel spins in rougher runs has no final run on this structure.", "A distortion to a lower symmetry strains the crystal by up to 0.2% and shifts atoms by up to 0.02 Å, which is averaged out in the structure that is given."]}, "run_times": {"this_property": ["Our DFT code, r²SCAN+rVV10 single point with density of states, 2 runs (16 atoms, 252-point k-mesh for the density of states, spin-polarised): 7.3 min (135 k-points) and 29 min (84 k-points) on 16 vCPUs (Intel Xeon)."]}}